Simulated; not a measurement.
{"formula": "CaAg4Al8", "space_group": "I4/mmm", "property": "orbital make-up of the electronic states", "method": {"name": "r²SCAN, with Löwdin's projections of the states", "program": "our DFT code", "known_error": "In our tests on 61 crystals, our DFT code and VASP agreed within 0.05 eV on a centre and 1 point on a share nine times in ten, but another choice of orbitals often changes a share by 10 to 60% of itself, and typically moves a centre by 0.1 eV, or by 0.3 for an early metal's d and 0.7 for a metal's p."}, "notes": ["Our DFT code projects the states on free atoms' orbitals, made orthogonal by Löwdin's method, and our own script averages over energy, so counts and shares are approximate.", "A shell's centre is the mean energy of the middle 80% of its filled states, over all its element's atoms, and its marks are the means around their 10% and 90% points. Its count includes its share of the bonds, so a formally empty shell has one too.", "Energies are from the Fermi level, and states are counted down to −12 eV, or −17 for Al 3p. A shell may have gaps between its marks, so its centre is a mean and needn't be a level. Weight in a distant band can pull a mark far out, and the centre too.", "Densities of states are of both spins, and are converged to about 5%, except beside narrow peaks and in dips. Those at the Fermi level are averaged over about 0.1 eV, so beside a steep edge they take in its tail.", "The rest of the states lies in shells that aren't named, such as most elements' outer s, or in no orbital, as between the atoms. Most metals' empty p shells aren't projected on, so their neighbours' counts and shares take in part of that weight.", "The empty d shell of Ca is projected on for the shares, and not for the counts.", "The d shell of Ca is wide enough to take in part of the neighbours' states, so its weight at the Fermi level can be too high."], "structure": {"cell": {"a": 9.154, "c": 5.453}, "sites": [["Ca", "2a", 0, 0, 0], ["Ag", "8f", 0.25, 0.25, 0.25], ["Al", "8i", 0.3543, 0, 0], ["Al", "8j", 0.2815, 0.5, 0]], "relaxed_in": "r²SCAN", "starting_structure": "a guess, made by putting other elements into another crystal's structure, and relaxing or resizing it with learned potentials"}, "values": {"filled_shells": {"Ag 4d": {"electrons_per_atom": 9.7, "centre_eV": -6.41, "lower_mark_eV": -7.6, "upper_mark_eV": -4.9}, "Al 3p": {"electrons_per_atom": 2.4, "centre_eV": -4.03, "lower_mark_eV": -8.2, "upper_mark_eV": -1.0}}, "states_at_the_fermi_level_per_eV_per_atom": 0.24, "mean_states_per_eV_per_atom_in_ranges_from_the_fermi_level": {"−1.5 to 0 eV": 0.27, "−0.3 to 0 eV": 0.23, "0 to 0.3 eV": 0.24, "0 to 1.5 eV": 0.36}, "shares_at_the_fermi_level_percent": {"Al 3p": 50, "Ca 3d": 10, "Ag 4d": 7, "the rest": 33}, "states_at_the_fermi_level_per_eV_per_atom_of_its_element": {"Ca 3d": 0.3, "Ag 4d": 0.055, "Al 3p": 0.2}}, "ground_state": {"method": "r²SCAN", "program": "our DFT code", "energy_above_hull_meV_per_atom": 28, "magnetic_order": "none"}, "notes_on_the_results": {"notes": ["Within 1.5 eV of the Fermi level the density of states, per eV and atom and averaged over about 0.1 eV, is highest (0.51) at the upper end of that range. Within 1.5 eV of the Fermi level it is lowest (0.22) at −0.20 eV."]}, "run_times": {"this_property": ["Our DFT code, r²SCAN single point with density of states, 2 runs (13 atoms, 8×8×8 k-mesh, 14×14×14 k-mesh for the density of states): 24 to 25 s each on 16 vCPUs (AMD EPYC).", "Of these, the runs added for the analysis of the shells (methods run: r²SCAN) used 6.7 vCPU-minutes.", "Of these, the runs added for the analysis of the Fermi level (methods run: r²SCAN) used 6.4 vCPU-minutes.", "A calculation may also rest on runs that weren't added for it."]}}